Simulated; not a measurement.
{"formula": "Sc6Zn23Ge", "space_group": "Fm-3m", "property": "Bader charges", "method": {"name": "r²SCAN, with Bader's analysis of the density", "program": "our DFT code", "known_error": "In our tests on over 100 crystals, our DFT code's and VASP's mean charges of an element differed by 0.01 e in the median, and by about 0.3 e at most, in perchlorates, where our DFT code's match a calculation with all the electrons."}, "notes": ["Sites are numbered by element in the order of the structure's list, and are given only where an element's atoms differ by 0.05 e or more.", "A Bader charge is not an oxidation state: in a salt it's usually smaller, and in an alloy it also counts how the atoms share the space.", "Our own script averages the atoms' charges, and gives any maximum of the density on a bond between two like atoms of a non-metal or metalloid to those atoms.", "Electrons between the atoms, as in an electride, count as an atom's unless the density has a maximum there."], "structure": {"cell": {"a": 12.32}, "sites": [["Sc", "24e", 0.2866, 0, 0], ["Zn", "4a", 0, 0, 0], ["Zn", "24d", 0, 0.25, 0.25], ["Zn", "32f", 0.124, 0.124, 0.124], ["Zn", "32f", 0.3335, 0.3335, 0.3335], ["Ge", "4b", 0.5, 0.5, 0.5]], "relaxed_in": "r²SCAN", "starting_structure": "a guess, made by putting other elements into another crystal's structure, and relaxing or resizing it with learned potentials"}, "values": {"mean_charges_e": {"Sc": 1.51, "Zn": -0.31, "Ge": -1.87}, "charges_of_unlike_sites_e": {"Zn1": -0.12, "Zn2": -0.39, "Zn3": -0.24, "Zn4": -0.35}, "mean_basin_volumes_Å3": {"Sc": 11.7, "Zn": 16.1, "Ge": 27.0}}, "ground_state": {"method": "r²SCAN", "program": "our DFT code", "energy_above_hull_meV_per_atom": 0, "magnetic_order": "none"}, "run_times": {"this_property": ["Our DFT code, r²SCAN single point with Bader charges (30 atoms, 6×6×6 k-mesh): 32 s on 16 vCPUs (Intel Xeon)."]}}